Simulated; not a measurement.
{"formula": "Ta3PdCu", "space_group": "I4mm", "property": "plasma frequency and Fermi velocity", "method": {"name": "r²SCAN", "program": "The DFT code and BoltzTraP2 26.3.1", "known_error": "In our tests on 28 metals, its plasma frequencies missed the measured ones by 13% in the median and were mostly too high, most of all in the magnets Fe and FeSn, at 1.7 and 2.6 times the measured."}, "notes": ["BoltzTraP2 interpolated the bands from 638 irreducible k-points. The sums over the Fermi surface are at 300 K, without spin–orbit coupling. The plasma frequency is Drude's, unscreened. All electrons are taken to have one mean free path λ, which isn't calculated. Correlations that make electrons heavier are left out."], "values": {"plasma_frequency_eV": 4.44, "rms_fermi_velocity_1e5_m_per_s": 4.71, "resistivity_times_mean_free_path_1e-16_ohm_m2": 12.6, "lowest_plasma_frequency_eV": 2.61, "highest_plasma_frequency_eV": 5.11, "resistivity_times_mean_free_path_along_best_axis_1e-16_ohm_m2": 9.47, "resistivity_times_mean_free_path_along_worst_axis_1e-16_ohm_m2": 38.6}, "structure": {"cell": {"a": 3.279, "c": 14.979}, "sites": [["Ta", "2a", 0, 0, 0], ["Ta", "2a", 0, 0, 0.2163], ["Ta", "2a", 0, 0, 0.6062], ["Pd", "2a", 0, 0, 0.816], ["Cu", "2a", 0, 0, 0.4069]], "relaxed_in": "r²SCAN", "starting_structure": "a guess, made by putting other elements into another crystal's structure, and relaxing or resizing it with learned potentials"}, "ground_state": {"method": "r²SCAN", "program": "dft", "energy_above_hull_meV_per_atom": 0, "magnetic_order": "none"}, "notes_on_the_results": {"notes": ["The plasma frequency is 5.11 eV in the ab plane and 2.61 along c, with a root mean square of 4.44. On their own k-mesh, these sums have 0.55 states per eV and atom at the Fermi level.", "The resistivity times λ is 9.47 × 10⁻¹⁶ Ω m² in the ab plane and 38.6 along c, with a harmonic mean of 12.6."]}, "run_times": {"this_property": ["r²SCAN single point with band energies, 4 runs (5 atoms, 576 k-points): from 15 s (bands at 108 k-points) to 26 s (bands at 320 k-points) on 4 vCPUs (AMD EPYC), summing to 89 s.", "r²SCAN single point with band energies (5 atoms, 576 k-points, bands at 638 k-points): 14 s on 16 vCPUs (AMD EPYC).", "BoltzTraP2, band interpolation and Boltzmann transport, 3 runs (5 atoms, 5 bands): from 7 s (108 irreducible k-points) to 11 s (638 irreducible k-points) on 4 vCPUs (AMD EPYC), summing to 26 s.", "Together these used 11 vCPU-minutes."]}}